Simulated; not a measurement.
{"film": "amorphous In–Sc oxide (In:Sc = 5:1)", "defect": "one H in an oxygen vacancy", "series": "Single H atoms in oxygen vacancies in amorphous In–Sc oxide (In:Sc = 5:1), from site to site", "method": "Plane-wave PAW DFT in our DFT code, at the one k-point (¼, ¼, ¼) and at the film's own fixed lattice. r²SCAN found the structures, with the middle of a smooth cutoff at 330 eV in the searches and then at 540 eV. HSE06, DD-PBE0 and HISS are single points at those structures, at 510 eV. DD-PBE0 has 1/ε∞ = 0.246 of exact exchange, by the film's calculated ε∞, and HISS is a double range-separated hybrid. An even number of electrons was relaxed without spin, and then tested for a lower magnetic state in r²SCAN, but in the hybrids only at saddles with a narrow gap. \"HSE06, relaxed\" is no single point, but has each structure converged again in HSE06. At each charge DFT relaxed starting structures about the site, and for a full shell that stayed there a learned potential proposed more. The lowest form at the site was taken, which needn't be the lowest in the cell. Where hops were searched, it then settled, step by step, into any lower minimum that it reaches with its electrons kept, either over less than 0.2 eV or, if that minimum is no hop away, by a way no higher than its lowest hop. Values are for the settled form unless they say otherwise. Only forms with the H on metal were searched, and a hydroxyl beside trapped electrons may lie lower, as one did by 1.1 eV in r²SCAN in a cell of amorphous SnO₂. Further electrons count as the defect's if a metal within 4.2 Å of the H has a good share of them, so their trap may be a new bond beside it. Some starts at −1 moved metals, an O or the H by 1 to 3 Å to make room for one, and how fast such a form arises is unknown. The learned potential followed up only the first round of those starts, and only where that gave a new or lower form. A hop moves an O or H by over 1.5 Å to another site, or changes what an H is bonded to. It keeps any trapped electrons at every minimum and saddle on its way, and in r²SCAN has a barrier back of at least 0.15 eV. Its barrier is r²SCAN's highest saddle over the start, with no zero-point energy or correction for images. Where it has several, those within 0.1 eV of that one were tested too, and some lower ones, as where its prefactor is large. Its rate adds the waiting time over any of them that lengthens the wait by a quarter or more in some method. An untested one may still be the slowest. A rate is along that one way, and counts no time in any minimum but the start. A hop's end may fall further. A single hop may be undone, so these aren't the activation energies of diffusion. Climbing-image nudged elastic bands (NEBs) ran towards the likeliest neighbouring minima. A saddle was sought at each hump, and any that converged was relaxed down both sides, until saddles, or NEBs with no hump, joined the two ends, or a few rounds had run. The lowest hops found are given, with each sort of end in turn. Rates are from harmonic transition-state theory with quantum modes and no thermal expansion, times Skodje and Truhlar's tunnelling factor for a parabolic barrier. A prefactor is one saddle's rate divided by exp(−barrier/kT), so it includes the zero-point energy, which the barrier leaves out. Every method's rate has r²SCAN's prefactor, in which any other mode within 15 cm⁻¹ of zero counts as 15. The modes are the whole cell's, at the lower cutoff. Structures and charges are r²SCAN's. A metal counts as bonded to O and to H within 2.65 and 2.45 Å for In and 2.7 and 2.5 Å for Sc. A bond to O is broken or made if it passes that by 0.15 Å on both sides. Coordinates are in Å from the O, the vacant site, the H or the middle of two H.", "film's_making": "The film is modelled by 6 cubic and periodic cells of 150 atoms, with no surface and no hydrogen of their own. They're fully oxidised (In at +3, Sc at +3), so no cation dopes them, and they have no carriers. A learned potential cooled each from a melt, at 30 K/ps from 1,900 to 700 K, at no pressure. Its cations began mixed at random, and cells so small can't show whether they would separate. 2 more of this film's cells were dropped for beginning to crystallise. r²SCAN relaxed the cells to zero pressure, though a cube keeps a shear stress, mostly of 1 to 2 GPa, and aged them: it put a vacancy (neutral, and +2) or a proton at each O, or a hydride beside each metal atom, relaxed, undid that and relaxed again, and kept forms that were over 0.04 eV lower with no O–O or metal–metal bond. A wider search can still find lower ones. A sputtered or ALD film isn't made so, and its structure may differ.", "known_errors": "A random sample of defects was repeated, across some tens of amorphous oxides of In or Sn with various other cations. At the same structures, 55 r²SCAN barriers differed in VASP by 0.04 eV (root mean square; 5% of their mean). Against the RPA at the same structures, 227 barriers differed by 14% of their mean in r²SCAN, 8% in HSE06, 7% in DD-PBE0 and 18% in HISS (root mean squares). On average r²SCAN's were 7% lower, and HISS's 7% higher. The following tests are of the same methods in amorphous In–Ga–Zn oxides, and not in this film. At 34 sites r²SCAN's search was repeated with twice the effort and another seed. Of their 50 lowest barriers, 37 stayed within 0.05 eV. The rest moved by a median of 24%, and three several-fold, mostly as the defect began in another form. At the full cutoff and with opposite finite differences, 12 hops' r²SCAN prefactors moved by 0.08 of a decade (root mean square; 20%), but the harmonic approximation itself wasn't tested. Converged again in cells eight times as large, in r²SCAN at the lower cutoff, 61 barriers moved by 0.10 eV (root mean square; 12% of their mean), and most where the defect rearranges the film widely. Nine more had saddles whose filled level lay over r²SCAN's conduction edge or within 0.3 eV of it, and at least four of those ionised. Even with their electrons kept at the defect, the nine fell by 25% on average (17% in HSE06 at those structures), and two by over 75%.", "lab_check": "Nothing that this method gives for defects in this film has been checked against measurements. Against six measured amorphous oxides with Sn or Mg, HSE06's gaps were on average 31% too narrow, and HISS's and DD-PBE0's 12 and 15% off (root mean squares). What follows is of the same method in oxides of In, Ga and Zn alone. We found no measured barrier or rate that is known to be this defect's, so these values are unchecked. Models of films' anneals and transistors' drift that were built on like calculations have missed their tests against measurements.", "cell": {"atoms": "In50 Sc10 O90", "side_Å": 12.51, "film's_density_g/cm³": 6.45}, "site": "cell 2, site 112 (In3Sc), an O that was chosen at random, apart from its cell's others", "charges": [{"charge": "+1", "start": {"vacant_O_site_in_the_perfect_film": {"its_metals_(and_how_many_O_each_has)": "In at 2.13 Å (6 O), In at 2.23 Å (6 O), In at 2.24 Å (6 O), Sc at 2.33 Å (7 O)", "Bader_charge_e": -1.32, "electron's_potential_energy_over_the_mean_at_O_eV": -0.09}, "hydrogen_is": "H on metal", "hydrogen": [{"nearest_O_Å": 2.777, "its_metals": "In at 1.87 Å (4 O), In at 2.38 Å (5 O)", "Bader_charge_e": -0.49}]}, "search": "36 relaxations at neighbouring places, 21 NEBs and 20 saddles", "hops": [{"hop": "from H on metal to a hydroxyl", "saddles_on_the_way": 1, "H_moves_Å": [2.51], "film's_change": {"furthest_move": "O by 0.69 Å", "move_over_0.5_Å": "1 O", "bonds_broken": "1 In–O"}, "saddle": {"its_unstable_mode_moves_most": "H", "hydrogen": [{"nearest_O_Å": 1.539, "its_metals": "In at 1.77 Å (3 O), Sc at 2.42 Å (6 O)", "Bader_charge_e": -0.08}], "atoms_within_3.5_Å_of_the_moving_H_xyz": "H 0.00 0.00 0.00; O 1.38 -0.28 0.62; In -1.07 1.40 -0.10; Sc 0.09 -2.33 0.67; In 2.51 0.56 -0.90; O 1.41 -0.92 -2.16; O -1.84 1.73 1.89; O -0.99 -1.70 2.47; O 0.16 3.14 0.37; In 1.59 -0.18 2.78; O 0.05 1.94 -2.64; In -0.14 -0.12 -3.29; O -2.11 -2.68 0.21", "imaginary_wavenumber_cm⁻¹": 931}, "end": {"hydrogen_is": "a hydroxyl", "hydrogen": [{"nearest_O_Å": 0.985, "next_O_Å": 2.85, "between_those_O_Å": 2.89, "nearest_O's_metals": "In at 2.13 Å (5 O), In at 2.22 Å (5 O)", "Bader_charge_e": 0.47}], "trapped_electrons": {"of_the_highest_filled_level": "In with 3 O has 30% (and gains 1.03 e)"}}, "end_over_the_start_eV": {"r²SCAN": 0.49, "HSE06": 0.32, "DD-PBE0": 0.33, "HISS": 0.4, "HSE06, relaxed": 0.31}, "barrier_eV": {"r²SCAN": 1.3, "HSE06": 1.25, "DD-PBE0": 1.25, "HISS": 1.34, "HSE06, relaxed": 1.25}, "barrier's_range_across_methods": {"eV": 0.1, "percent_of_their_mean": 7}, "zero-point_change_eV": 0.0, "rates": {"100 °C": {"prefactor_THz": 5.5, "log10_of_the_rate_per_second": {"r²SCAN": -4.8, "HSE06": -4.1, "DD-PBE0": -4.2, "HISS": -5.4, "HSE06, relaxed": -4.1}, "range_in_decades": 1.3, "H's_rate_over_D's": 1.8}, "250 °C": {"prefactor_THz": 4.5, "log10_of_the_rate_per_second": {"r²SCAN": 0.2, "HSE06": 0.7, "DD-PBE0": 0.6, "HISS": -0.3, "HSE06, relaxed": 0.6}, "range_in_decades": 0.9, "H's_rate_over_D's": 1.5}, "400 °C": {"prefactor_THz": 4.2, "log10_of_the_rate_per_second": {"r²SCAN": 2.9, "HSE06": 3.3, "DD-PBE0": 3.2, "HISS": 2.6, "HSE06, relaxed": 3.3}, "range_in_decades": 0.7, "H's_rate_over_D's": 1.5}}}, {"hop": "from H on metal to a hydroxyl", "saddles_on_the_way": 1, "H_moves_Å": [2.78], "film's_change": {"furthest_move": "O by 0.73 Å", "move_over_0.5_Å": "1 O", "bonds_broken": "2 In–O"}, "saddle": {"its_unstable_mode_moves_most": "H", "hydrogen": [{"nearest_O_Å": 1.463, "its_metals": "In at 1.96 Å (4 O), In at 2.31 Å (5 O)", "Bader_charge_e": -0.07}], "atoms_within_3.5_Å_of_the_moving_H_xyz": "H 0.00 0.00 0.00; O 1.21 -0.46 -0.68; In -0.63 1.58 0.97; In 0.04 0.22 -2.30; O 1.35 0.50 1.83; Sc 0.25 -1.91 1.67; O 0.26 2.27 -1.61; In 2.64 0.97 0.26; O 0.32 -3.11 -0.07; O -1.89 -2.34 1.27; O -1.90 0.89 -2.69", "imaginary_wavenumber_cm⁻¹": 1268}, "end": {"hydrogen_is": "a hydroxyl", "hydrogen": [{"nearest_O_Å": 0.989, "next_O_Å": 1.75, "between_those_O_Å": 2.71, "nearest_O's_metals": "In at 2.13 Å (5 O), In at 2.23 Å (5 O), In at 2.35 Å (6 O)", "Bader_charge_e": 0.59}], "trapped_electrons": {"of_the_highest_filled_level": "In with 4 O has 28% (and gains 0.83 e), In with 5 O has 6% (and gains 0.17 e), In with 5 O has 4% (and gains 0.07 e)", "closest_of_those_metals": "In–In at 3.50 Å, against 3.30 in the perfect film"}}, "end_over_the_start_eV": {"r²SCAN": 0.3, "HSE06": 0.18, "DD-PBE0": 0.2, "HISS": 0.35, "HSE06, relaxed": 0.17}, "barrier_eV": {"r²SCAN": 1.43, "HSE06": 1.41, "DD-PBE0": 1.42, "HISS": 1.59, "HSE06, relaxed": 1.41}, "barrier's_range_across_methods": {"eV": 0.18, "percent_of_their_mean": 12}, "zero-point_change_eV": -0.02, "rates": {"100 °C": {"prefactor_THz": 20.0, "log10_of_the_rate_per_second": {"r²SCAN": -6.1, "HSE06": -5.7, "DD-PBE0": -5.9, "HISS": -8.1, "HSE06, relaxed": -5.8}, "range_in_decades": 2.4, "H's_rate_over_D's": 3.1}, "250 °C": {"prefactor_THz": 9.1, "log10_of_the_rate_per_second": {"r²SCAN": -0.9, "HSE06": -0.6, "DD-PBE0": -0.7, "HISS": -2.3, "HSE06, relaxed": -0.6}, "range_in_decades": 1.7, "H's_rate_over_D's": 1.9}, "400 °C": {"prefactor_THz": 7.0, "log10_of_the_rate_per_second": {"r²SCAN": 2.1, "HSE06": 2.3, "DD-PBE0": 2.2, "HISS": 1.0, "HSE06, relaxed": 2.3}, "range_in_decades": 1.3, "H's_rate_over_D's": 1.6}}}, {"hop": "from H on metal to a hydroxyl", "saddles_on_the_way": 1, "H_moves_Å": [2.74], "film's_change": {"furthest_move": "In by 0.53 Å", "move_over_0.5_Å": "1 In and 1 O", "bonds_broken": "2 In–O", "bonds_made": "1 In–O"}, "saddle": {"its_unstable_mode_moves_most": "H", "hydrogen": [{"nearest_O_Å": 1.486, "its_metals": "In at 1.94 Å (4 O), In at 2.24 Å (5 O)", "Bader_charge_e": -0.04}], "atoms_within_3.5_Å_of_the_moving_H_xyz": "H 0.00 0.00 0.00; O -1.15 -0.52 0.78; In 1.23 1.42 -0.52; In -1.36 -1.25 -1.26; O 0.47 1.87 1.51; O 0.09 -2.54 -0.47; O 1.24 -1.45 1.84; O -2.05 0.54 -2.00; In 0.66 0.23 2.89; In -2.55 0.94 1.27; Sc 2.21 -2.05 -0.05; In -0.70 -2.67 1.52; O 3.22 0.30 -0.20; O 0.10 2.82 -1.72", "imaginary_wavenumber_cm⁻¹": 1230}, "end": {"hydrogen_is": "a hydroxyl", "hydrogen": [{"nearest_O_Å": 0.988, "next_O_Å": 1.77, "between_those_O_Å": 2.67, "nearest_O's_metals": "In at 2.12 Å (5 O), In at 2.22 Å (5 O), In at 2.38 Å (6 O)", "Bader_charge_e": 0.59}], "trapped_electrons": {"of_the_highest_filled_level": "In with 4 O has 24% (and gains 0.75 e), In with 5 O has 8% (and gains 0.20 e), In with 5 O has 4% (and gains 0.12 e)", "closest_of_those_metals": "In–In at 3.33 Å, against 3.30 in the perfect film"}}, "end_over_the_start_eV": {"r²SCAN": 0.11, "HSE06": -0.01, "DD-PBE0": 0.01, "HISS": 0.2, "HSE06, relaxed": -0.02}, "barrier_eV": {"r²SCAN": 1.46, "HSE06": 1.47, "DD-PBE0": 1.48, "HISS": 1.69, "HSE06, relaxed": 1.46}, "barrier's_range_across_methods": {"eV": 0.23, "percent_of_their_mean": 15}, "zero-point_change_eV": -0.02, "rates": {"100 °C": {"prefactor_THz": 82.0, "log10_of_the_rate_per_second": {"r²SCAN": -5.8, "HSE06": -5.9, "DD-PBE0": -6.1, "HISS": -8.9, "HSE06, relaxed": -5.9}, "range_in_decades": 3.1, "H's_rate_over_D's": 2.9}, "250 °C": {"prefactor_THz": 39.0, "log10_of_the_rate_per_second": {"r²SCAN": -0.5, "HSE06": -0.6, "DD-PBE0": -0.7, "HISS": -2.7, "HSE06, relaxed": -0.5}, "range_in_decades": 2.2, "H's_rate_over_D's": 1.9}, "400 °C": {"prefactor_THz": 31.0, "log10_of_the_rate_per_second": {"r²SCAN": 2.5, "HSE06": 2.5, "DD-PBE0": 2.4, "HISS": 0.8, "HSE06, relaxed": 2.5}, "range_in_decades": 1.7, "H's_rate_over_D's": 1.6}}}]}], "note_on_the_runs": "A run of rough relaxations has up to four, with the time of all and the steps of the longest.", "run_times": ["rough r²SCAN relaxations of a search, in our DFT code, 9 runs (150 atoms): 359 to 1,094 s each on 4 vCPUs (AMD EPYC, Intel Xeon).", "rough r²SCAN bands, with their saddles and descents, in our DFT code, 21 runs (150 atoms): 288 to 2,400 s each on 4 vCPUs (AMD EPYC, AMD EPYC 9755, Intel Xeon).", "r²SCAN saddle search and single point, in our DFT code, 3 runs (150 atoms): 290 to 1,022 s each on 8 vCPUs (AMD EPYC, Intel Xeon).", "single points in HSE06, DD-PBE0, HISS, with the search for lower states, in our DFT code, 6 runs (150 atoms): 659 to 2,052 s each on 16 vCPUs (AMD EPYC, Intel Xeon).", "HSE06 saddle search and single point, in our DFT code, 3 runs (150 atoms): 867 to 2,305 s each on 16 vCPUs (AMD EPYC, Intel Xeon).", "r²SCAN relaxation and single point, in our DFT code, 3 runs (150 atoms): 216 to 251 s each on 8 vCPUs (AMD EPYC).", "HSE06 relaxation and single point, in our DFT code, 3 runs (150 atoms): 393 to 446 s each on 16 vCPUs (AMD EPYC).", "the whole cell's rough r²SCAN force constants, by finite differences, in our DFT code, 4 runs (150 atoms): 2,524 to 3,836 s each on 16 vCPUs (AMD EPYC)."]}